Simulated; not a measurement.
{"series": "Adsorption of Hacac on metals with adsorbed O", "what_changes": "the metal, with its usual cover of O", "about": "These values are gathered from the members' own records, and the series may have further members that aren't given here. A pair of members is compared in the methods that have both. The methods disagree on it if two put it in opposite orders, each by more than any stated margin, and it's otherwise too close to tell if one is within that margin. Signs are counted likewise. A percentage is null where the mean size is within the margin. Agreement between methods doesn't show that they're right.", "quantities": [{"quantity": "adsorption energy, in eV", "methods_and_checks": ["Plane-wave PAW DFT, with one adsorbate in a periodic slab's cell. A learned potential proposed the poses, r²SCAN+rVV10 relaxed the best, and the other functionals took its lowest structure, which they relaxed again on metals and left as it was elsewhere, so another form may be lower in them. Each value is for the lowest structure found in which the adsorbate stays whole, counted from the clean slab and the free adsorbate, and is negative for binding. A member that reacted in every start, or in effect in its lowest structure, is missing. Reactions weren't searched for and no barrier was calculated, so a member with no remark on a lower product may be only metastable too. Members can also differ in their cell, as each one's coverage shows, and unlike surfaces in their slab's thickness and in how fully they're ended."], "members": [{"member": "Mo(110), with half a layer of O in threefold hollows (2×1)", "note": "0.9 per nm²; O bonded to the surface's Mo at 2.25 Å, hydrogen-bonded; the search also met a lower product of a reaction, at -2.79 eV in r²SCAN+rVV10; its class is unchecked against measurements", "r²SCAN+rVV10": -1.28, "rev-vdW-DF2": -1.06, "vdW-DF2": -0.9}, {"member": "Ru(0001), with a quarter layer of O in hcp hollows (2×2)", "note": "1.0 per nm²; O bonded to the surface's Ru at 2.17 Å, hydrogen-bonded; its class is unchecked against measurements", "r²SCAN+rVV10": -1.3, "rev-vdW-DF2": -1.06, "vdW-DF2": -0.94}, {"member": "W(110), with half a layer of O in threefold hollows (2×1)", "note": "0.9 per nm²; O bonded to the surface's W at 2.09 Å; its class is unchecked against measurements", "r²SCAN+rVV10": -1.18, "rev-vdW-DF2": -0.86, "vdW-DF2": -0.28}, {"member": "Ir(111), with a quarter layer of O in fcc hollows (2×2)", "note": "1.0 per nm²; C bonded to the surface's O at 1.35 Å, with 2 Ir–O bonds of the slab opened; its class is unchecked against measurements", "r²SCAN+rVV10": -1.68, "rev-vdW-DF2": -1.34, "vdW-DF2": -0.37}, {"member": "Pt(111), with a quarter layer of O in fcc hollows (2×2)", "note": "0.9 per nm²; C bonded to the surface's O at 1.35 Å, with 2 Pt–O bonds of the slab opened; its class is unchecked against measurements", "r²SCAN+rVV10": -1.57, "rev-vdW-DF2": -1.22, "vdW-DF2": -0.41}], "agreement": {"margin": 0.05, "all methods": {"on_each_member's_sign": {"agree": 5, "disagree": 0}, "on_each_pair's_order": {"agree": 4, "disagree": 4, "too_close_to_tell": 2}}, "rev-vdW-DF2 against r²SCAN+rVV10": {"on_each_member's_sign": {"agree": 5, "disagree": 0}, "on_each_pair's_order": {"agree": 9, "disagree": 0, "too_close_to_tell": 1}, "mean_difference": 0.294, "mean_absolute_difference_as_percent_of_the_mean_size": 21.0, "mean_absolute_difference_in_changes_between_members_as_percent_of_their_mean_size": 27.9}, "vdW-DF2 against r²SCAN+rVV10": {"on_each_member's_sign": {"agree": 5, "disagree": 0}, "on_each_pair's_order": {"agree": 4, "disagree": 4, "too_close_to_tell": 2}, "mean_difference": 0.822, "mean_absolute_difference_as_percent_of_the_mean_size": 58.6, "mean_absolute_difference_in_changes_between_members_as_percent_of_their_mean_size": 207.8}}}]}